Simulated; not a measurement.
{"formula": "La2CuIn", "space_group": "P4/mmm", "property": "plasma frequency and Fermi velocity", "method": {"name": "r²SCAN", "program": "The DFT code and BoltzTraP2 26.3.1", "known_error": "In our tests on 28 metals, its plasma frequencies missed the measured ones by 13% in the median and were mostly too high, most of all in the magnets Fe and FeSn, at 1.7 and 2.6 times the measured."}, "notes": ["BoltzTraP2 interpolated the bands from 455 irreducible k-points. The sums over the Fermi surface are at 300 K, without spin–orbit coupling. The plasma frequency is Drude's, unscreened. All electrons are taken to have one mean free path λ, which isn't calculated. Correlations that make electrons heavier are left out.", "These are the figures of the magnetic order that is given, and can change much with that order."], "caution": "The crystal's structure or ground state is in some doubt; see the notes after the results.", "values": {"plasma_frequency_eV": 4.02, "rms_fermi_velocity_1e5_m_per_s": 4.63, "resistivity_times_mean_free_path_1e-16_ohm_m2": 16.5, "lowest_plasma_frequency_eV": 3.94, "highest_plasma_frequency_eV": 4.18, "resistivity_times_mean_free_path_along_best_axis_1e-16_ohm_m2": 16.2, "resistivity_times_mean_free_path_along_worst_axis_1e-16_ohm_m2": 17.1, "spin_polarisation_of_current_percent": -16}, "structure": {"cell": {"a": 3.719, "c": 7.953}, "sites": [["La", "2g", 0, 0, 0.2225], ["Cu", "1c", 0.5, 0.5, 0], ["In", "1d", 0.5, 0.5, 0.5]], "relaxed_in": "r²SCAN", "starting_structure": "a guess, made by putting other elements into a structure that a learned potential had relaxed, and scaling its cell"}, "ground_state": {"method": "r²SCAN", "program": "dft", "energy_above_hull_meV_per_atom": 65, "magnetic_order": "ferromagnetic", "kind_of_order_is_decided_in_this_method": false}, "notes_on_the_results": {"notes": ["The plasma frequency is 3.94 eV in the ab plane and 4.18 along c, with a root mean square of 4.02.", "The resistivity times λ is 16.2 × 10⁻¹⁶ Ω m² in the ab plane and 17.1 along c, with a harmonic mean of 16.5.", "The mean plasma frequency is 2.60 eV for the majority spin and 3.07 eV for the minority spin, which add in squares. In these sums the two spins have 0.47 and 0.32 states per eV and atom, with root-mean-square velocities of 3.90 and 5.52 × 10⁵ m/s. With one relaxation time, the current's spin polarisation is 16%, in favour of the minority spin.", "The remaining notes are on the crystal's structure and ground state.", "The magnetic order is undecided, since a rougher run with opposed spins, which are slight within the atomic spheres, ended near or below parallel spins and wasn't followed up. DFT often gives a metal weak moments that the real one lacks, so this one's may not be real."]}, "run_times": {"this_property": ["r²SCAN single point with band energies, 5 runs (4 atoms, 1,960 k-points, spin-polarised): from 14 s (bands at 75 k-points) to 31 s (bands at 320 k-points) on 16 vCPUs (AMD EPYC), summing to 97 s.", "BoltzTraP2, band interpolation and Boltzmann transport, 3 runs (4 atoms, 9 bands): from 13 s (75 irreducible k-points) to 17 s (455 irreducible k-points) on 4 vCPUs (AMD EPYC), summing to 43 s.", "Together these used 29 vCPU-minutes."]}}